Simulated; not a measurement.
{"material": "I4/mmm Ba₂HfS₄(001) on Ia-3 Sc₂O₃(100)", "family": "junctions of semiconductors and insulators", "design": {"substrate": "Sc2O3", "film": "Ba2HfS4", "fit": 1}, "method": "One abrupt interface between two stoichiometric slabs in vacuum, at 0 K, with the film strained to the substrate. Indices are on the axes of each space group's standard setting. Each crystal was relaxed beforehand in r²SCAN+rVV10 in VASP. The learned potential PET-MAD ranked its faces and endings, and with D3 chose the arrangement, and but for magnetic metals and some other magnets set the film's thinning and inner displacements and each slab's far face, which DFT holds as they are. r²SCAN+rVV10 in our DFT code (PAW, 480 eV, dipole correction) relaxed up to 6 Å on each side of the interface, and the same atoms of each slab alone, for up to three pairs of endings. The values are those of the pair with the highest work of separation less the cost of its two cuts, which is the potential's less what the bare slabs gain in DFT. Band edges are those of the unstrained bulk crystals in HSE06, plus any spin–orbit shift from r²SCAN in VASP, lined up by the atoms' potentials in each slab's middle, and followed to the interface along any field there.", "check_against_measurements": {"summary": "The valence offsets were compared with published measurements on 103 pairs, whatever face was measured, and the conduction offsets on 40, many of them derived from measured gaps. They were 0.91 and 0.93 eV off (root mean square). Half of the valence offsets were within 0.38 eV, but 19 missed by over 1 eV, and the worst by 3.9 eV. Sorted afterwards, those with a face that is said to be made neutral by a partly filled plane, or with a warning of a field, did no better than predicting no change, and those with a gap of over 6 eV were about 1.2 eV off. The work and the dipole are unchecked. About a fifth of the library was added after this comparison: most of its magnets, ordered alloys and semimetals, every crystal of over 24 atoms, and those with Pr, Nd or a noble gas.", "properties": {"valence offset": {"bar": "missed, with a mean error in a change of 0.92 eV, against a bar of 0.35 and 1.76 for predicting no change", "least_change_taken_as_resolved": "0.95 eV"}, "conduction offset": {"bar": "missed, with a mean error in a change of 0.70 eV, against a bar of 0.35 and 1.42 for predicting no change", "least_change_taken_as_resolved": "0.95 eV"}}}, "known_limit": "Our DFT code often warns that a k-mesh, which is shifted off Γ, lacks the crystal's symmetry. For 107 bulk crystals with that warning, the HSE06 gaps were within 0.1 eV of VASP's. Its effect on the slabs is untested.", "warnings": ["Only those faces of Sc₂O₃ that have small cells were tried, so it may have one of lower energy.", "Nothing tests how far the two crystals would react in time, or whether this interface could be grown. Other faces, endings or oxygen contents can give very different values."], "caution": "Some of these results are doubtful; see the notes after them.", "substrate": {"formula": "Sc2O3", "space_group": "Ia-3", "lattice_lengths_A": [9.841, 9.841, 9.841], "face": "(100)", "cells_in_the_ending": 1, "outer_planes_before_relaxing": "O, Sc₂ at 1.2 Å, Sc₂ at 1.5 Å, O₇ at 2.3 Å (the cut goes through a plane of O₈, and leaves it partly filled, with O)", "on_the_relaxed_bare_face": "each element's outermost atom lies at a depth of 0.0 Å for O and 1.2 Å for Sc", "hse06_gap_eV": 5.69, "r2scan_rvv10_gap_without_spin_orbit_coupling_eV": 4.42, "spin_orbit_coupling_included": false, "bare_ionisation_energy_eV": 6.22, "bare_electron_affinity_eV": 0.54}, "film": {"formula": "Ba2HfS4", "space_group": "I4/mmm", "lattice_lengths_A": [4.922, 4.922, 15.737], "face": "(001)", "cells_in_the_ending": 1, "outer_planes_before_relaxing": "S, Ba at 0.3 Å, HfS₂ at 2.6 Å", "on_the_relaxed_bare_face": "each element's outermost atom lies at a depth of 0.0 Å for S, 0.4 Å for Ba and 2.5 Å for Hf", "note": "The lattice lengths are the unstrained crystal's, and the bare levels the strained film's.", "hse06_gap_eV": 1.62, "r2scan_rvv10_gap_without_spin_orbit_coupling_eV": 1.15, "spin_orbit_coupling_included": true, "bare_ionisation_energy_eV": 4.9, "bare_electron_affinity_eV": 3.28}, "fit": "4 cells of Ba₂HfS₄(001) on 1 of Sc₂O₃(100), with [100] along [001], in 96.9 Å² and 244 atoms; the film is strained by +0.0% and +0.0% in the plane and +0.2% along its normal", "values": {"valence_offset_eV": 1.83, "conduction_offset_eV": -2.23, "work_of_separation_J_per_m2": 1.08, "shortest_distance_across_A": 2.55, "interface_dipole_eV": 0.51, "alignment": "straddling (type I), with the lower conduction edge in Ba₂HfS₄ and the higher valence edge in Ba₂HfS₄"}, "standard_errors": {}, "definitions": {"valence_offset_eV": "The film's valence edge less the substrate's.", "conduction_offset_eV": "The film's conduction edge less the substrate's.", "work_of_separation_J_per_m2": "The energy to part the interface into two relaxed slabs, with the film still strained.", "shortest_distance_across_A": "The shortest distance between an atom of the substrate and one of the film.", "interface_dipole_eV": "How far joining raises the film's levels against the substrate's, from where a common vacuum level puts them."}, "search": ["the learned potential PET-MAD, with D3's dispersion, relaxed 32 placings of 2 pairs of endings, and has a work of separation of 1.18 J/m² for this one", "Sc₂O₃ ends, before relaxing and in one cell of its face, in O, Sc₂ at 1.2 Å, Sc₂ at 1.5 Å, O₇ at 2.3 Å (the cut goes through a plane of O₈, and leaves it partly filled, with O)", "Ba₂HfS₄ ends, before relaxing and in one cell of its face, in S, Ba at 0.3 Å, HfS₂ at 2.6 Å"], "other_endings": ["in the same DFT with Sc₂O₃ ending in O₂, Sc₂ at 1.2 Å, Sc₂ at 1.5 Å, O₆ at 2.3 Å (the cut goes through a plane of O₈, and leaves it partly filled, with O₂), which ranks 0.12 J/m² behind: valence offset +1.94 eV, conduction offset −2.12 eV, dipole −1.06 eV and work of separation 0.85 J/m², with a bare ionisation energy of 7.90 eV for Sc₂O₃ and Ba–O nearest across (its joined cell's furthest atom, of Ba, moved 1.46 Å; less sure, for a rearranged joined cell)"], "bonding": "shortest distance across 2.55 Å (Ba–O, the film's atom first); contacts within 1.17 times their covalent radii and 0.7 Å of both atoms' shortest: Ba–O 8.3 per nm² at 2.55–3.20 Å, S–Sc 5.2 per nm² at 2.56–2.77 Å, Ba–Sc 1.0 per nm² at 3.29 Å", "structure": {"cell_A": [[9.841, 0.0, 0.0], [0.0, 9.841, 0.0], [0.0, 0.0, 57.6]], "symbols": "O Sc Sc Sc Sc O O O O O O O O O O O Sc Sc Sc Sc Sc Sc Sc Sc O O O O O O O O O O O O Sc Sc Sc Sc Sc Sc Sc Sc O O O O O O O O O O O O Sc Sc Sc Sc Sc Sc Sc Sc O O O O O O O O O O O O Sc Sc Sc Sc Sc Sc Sc Sc O O O O O O O O O O O O Sc Sc Sc Sc Sc Sc Sc Sc O O O O O O O O O O O O Sc Sc Sc Sc Sc Sc Sc Sc O O O O O O O O O O O O Sc Sc Sc Sc Sc Sc Sc Sc O O O O O O O O O O O Sc Sc Sc Sc O S Ba Hf S S Ba S S Ba Hf S S Ba S S Ba Hf S S Ba S S Ba Hf S S Ba S S Ba Hf S S Ba S S Ba Hf S S Ba S S Ba Hf S S Ba S S Ba Hf S S Ba S S Ba Hf S S Ba S S Ba Hf S S Ba S S Ba Hf S S Ba S S Ba Hf S S Ba S", "substrate_atoms": 160, "positions_from_the_learned_potential_A": [[8.39, 6.14, 7.19], [4.57, 7.18, 8.38], [9.37, 7.32, 8.36], [2.41, 0.12, 8.71], [7.64, 4.93, 8.57], [1.34, 8.16, 8.9], [8.88, 3.5, 9.26], [6.15, 6.56, 9.17], [3.66, 1.53, 9.2], [3.5, 5.94, 9.29], [8.45, 8.69, 9.35], [6.58, 0.97, 9.39], [6.22, 3.91, 9.65], [1.18, 1.06, 9.81], [8.75, 6.11, 9.85], [3.91, 8.7, 9.41], [7.35, 7.49, 10.66], [7.42, 2.4, 10.36], [2.57, 2.32, 10.69], [2.43, 7.29, 10.58], [5.1, 0.45, 10.4], [9.69, 4.53, 10.75], [9.76, 9.53, 10.64], [5.03, 5.15, 10.6], [8.8, 1.18, 11.57], [3.89, 3.72, 11.54], [5.93, 8.7, 11.54], [1.1, 6.07, 11.51], [3.43, 1.04, 11.9], [1.53, 8.73, 11.81], [6.45, 6.02, 11.89], [8.31, 3.84, 11.95], [3.75, 6.43, 11.96], [6.11, 1.56, 11.96], [8.65, 8.36, 12.05], [1.2, 3.4, 11.86], [2.49, 4.91, 12.69], [7.33, 0.06, 12.7], [9.48, 2.44, 13.05], [0.35, 7.39, 13.05], [5.26, 7.39, 13.03], [4.62, 2.43, 13.05], [7.37, 4.92, 13.41], [2.47, 9.83, 13.39], [6.09, 3.4, 14.1], [3.75, 8.32, 14.1], [1.17, 1.52, 14.1], [8.67, 6.44, 14.1], [6.44, 8.78, 14.21], [8.32, 1.07, 14.21], [3.4, 3.85, 14.21], [1.52, 5.99, 14.21], [1.07, 8.67, 14.56], [5.99, 6.09, 14.56], [3.85, 1.17, 14.56], [8.78, 3.75, 14.56], [2.46, 2.46, 15.5], [2.46, 7.38, 15.5], [7.38, 7.38, 15.5], [7.38, 2.46, 15.5], [0.0, 5.27, 15.5], [4.92, 9.49, 15.5], [4.92, 4.57, 15.5], [0.0, 0.35, 15.5], [3.85, 6.09, 16.44], [8.78, 8.67, 16.44], [1.07, 3.75, 16.44], [5.99, 1.17, 16.44], [8.32, 5.99, 16.79], [6.44, 3.85, 16.79], [1.52, 1.07, 16.79], [3.4, 8.78, 16.79], [8.67, 1.52, 16.89], [1.17, 6.44, 16.89], [3.75, 3.4, 16.89], [6.09, 8.32, 16.89], [7.38, 0.0, 17.61], [2.46, 4.92, 17.61], [4.57, 7.38, 17.96], [5.27, 2.46, 17.96], [0.35, 2.46, 17.96], [9.49, 7.38, 17.96], [2.46, 0.0, 18.31], [7.38, 4.92, 18.31], [1.17, 8.32, 19.02], [8.67, 3.4, 19.02], [6.09, 6.44, 19.02], [3.75, 1.52, 19.02], [1.52, 3.85, 19.13], [3.4, 5.99, 19.13], [8.32, 8.78, 19.13], [6.44, 1.07, 19.13], [5.99, 3.75, 19.48], [1.07, 1.17, 19.48], [8.78, 6.09, 19.48], [3.85, 8.67, 19.48], [7.38, 7.38, 20.42], [7.38, 2.46, 20.42], [2.46, 2.46, 20.42], [2.46, 7.38, 20.42], [4.92, 0.35, 20.42], [0.0, 4.57, 20.42], [0.0, 9.49, 20.42], [4.92, 5.27, 20.42], [8.78, 1.17, 21.36], [3.85, 3.75, 21.36], [5.99, 8.67, 21.36], [1.07, 6.09, 21.36], [3.4, 1.07, 21.71], [1.52, 8.78, 21.71], [6.44, 5.99, 21.71], [8.32, 3.85, 21.71], [3.75, 6.44, 21.81], [6.09, 1.52, 21.81], [8.67, 8.32, 21.81], [1.17, 3.4, 21.81], [2.48, 4.9, 22.51], [7.37, 0.02, 22.51], [9.5, 2.44, 22.85], [0.36, 7.37, 22.86], [5.23, 7.41, 22.87], [4.58, 2.46, 22.87], [7.37, 4.95, 23.21], [2.49, 9.8, 23.2], [6.09, 3.47, 23.85], [3.73, 8.27, 23.99], [1.19, 1.46, 23.81], [8.66, 6.46, 24.11], [6.41, 8.82, 24.03], [8.31, 1.08, 24.06], [3.42, 3.83, 24.07], [1.54, 5.98, 23.99], [1.03, 8.61, 24.35], [5.95, 6.18, 24.41], [3.9, 1.13, 24.35], [8.76, 3.76, 24.34], [2.52, 2.34, 25.28], [2.44, 7.39, 25.52], [7.31, 7.59, 25.27], [7.37, 2.56, 25.26], [0.16, 5.2, 25.15], [4.77, 9.44, 25.46], [4.85, 4.73, 25.31], [0.03, 0.24, 25.21], [3.57, 5.89, 26.38], [8.69, 8.79, 26.35], [1.11, 3.64, 26.07], [5.97, 1.26, 26.28], [6.4, 3.98, 26.44], [1.5, 0.95, 26.35], [3.38, 8.71, 26.62], [8.53, 1.77, 26.91], [0.85, 6.31, 26.7], [3.65, 3.17, 27.05], [6.15, 8.36, 26.74], [7.29, 0.13, 27.27], [2.11, 4.82, 27.44], [5.47, 2.8, 27.65], [0.55, 2.11, 27.56], [1.02, 3.57, 28.74], [6.09, 5.36, 50.41], [3.63, 7.83, 49.99], [6.09, 5.37, 47.89], [6.09, 7.83, 47.85], [3.63, 5.37, 47.85], [3.63, 7.83, 45.61], [6.09, 5.37, 45.3], [3.63, 7.83, 42.53], [6.09, 5.37, 42.22], [3.63, 7.83, 39.97], [3.63, 5.37, 39.97], [6.09, 7.83, 39.97], [1.17, 0.45, 37.73], [3.63, 7.83, 37.41], [6.09, 5.37, 34.65], [3.63, 7.83, 34.33], [1.1, 0.44, 32.12], [1.23, 7.89, 32.26], [3.58, 0.62, 32.06], [4.49, 7.7, 28.68], [0.92, 0.49, 29.55], [1.17, 5.36, 50.41], [8.55, 7.83, 49.99], [1.17, 5.37, 47.89], [1.17, 7.83, 47.85], [8.55, 5.37, 47.85], [8.55, 7.83, 45.61], [1.17, 5.37, 45.3], [8.55, 7.83, 42.53], [1.17, 5.37, 42.22], [8.55, 7.83, 39.97], [8.55, 5.37, 39.97], [1.17, 7.83, 39.97], [6.09, 0.45, 37.73], [8.55, 7.83, 37.41], [1.17, 5.37, 34.65], [8.55, 7.83, 34.33], [6.05, 0.43, 32.16], [5.83, 7.83, 31.8], [8.48, 0.32, 32.09], [9.64, 7.53, 28.86], [6.07, 0.85, 29.41], [6.09, 0.44, 50.41], [3.63, 2.91, 49.99], [6.09, 0.45, 47.89], [6.09, 2.91, 47.85], [3.63, 0.44, 47.85], [3.63, 2.91, 45.61], [6.09, 0.45, 45.3], [3.63, 2.91, 42.53], [6.09, 0.45, 42.22], [3.63, 2.91, 39.97], [3.63, 0.45, 39.97], [6.09, 2.91, 39.97], [1.17, 5.37, 37.73], [3.63, 2.91, 37.41], [6.09, 0.45, 34.65], [3.63, 2.91, 34.33], [1.24, 5.49, 32.15], [0.96, 2.99, 32.15], [3.66, 5.18, 32.38], [3.21, 2.95, 30.1], [2.15, 6.01, 29.74], [1.17, 0.44, 50.41], [8.55, 2.91, 49.99], [1.17, 0.45, 47.89], [1.17, 2.91, 47.85], [8.55, 0.44, 47.85], [8.55, 2.91, 45.61], [1.17, 0.45, 45.3], [8.55, 2.91, 42.53], [1.17, 0.45, 42.22], [8.55, 2.91, 39.97], [8.55, 0.45, 39.97], [1.17, 2.91, 39.97], [6.09, 5.37, 37.73], [8.55, 2.91, 37.41], [1.17, 0.45, 34.65], [8.55, 2.91, 34.33], [6.07, 5.36, 32.03], [6.25, 2.9, 32.28], [8.6, 5.67, 31.66], [8.5, 2.96, 30.08], [5.86, 4.77, 29.5]], "relaxed_positions_A": [[8.39, 6.14, 7.19], [4.57, 7.18, 8.38], [9.37, 7.32, 8.36], [2.41, 0.12, 8.71], [7.64, 4.93, 8.57], [1.34, 8.16, 8.9], [8.88, 3.5, 9.26], [6.15, 6.56, 9.17], [3.66, 1.53, 9.2], [3.5, 5.94, 9.29], [8.45, 8.69, 9.35], [6.58, 0.97, 9.39], [6.22, 3.91, 9.65], [1.18, 1.06, 9.81], [8.75, 6.11, 9.85], [3.91, 8.7, 9.41], [7.35, 7.49, 10.66], [7.42, 2.4, 10.36], [2.57, 2.32, 10.69], [2.43, 7.29, 10.58], [5.1, 0.45, 10.4], [9.69, 4.53, 10.75], [9.76, 9.53, 10.64], [5.03, 5.15, 10.6], [8.8, 1.18, 11.57], [3.89, 3.72, 11.54], [5.93, 8.7, 11.54], [1.1, 6.07, 11.51], [3.43, 1.04, 11.9], [1.53, 8.73, 11.81], [6.45, 6.02, 11.89], [8.31, 3.84, 11.95], [3.75, 6.43, 11.96], [6.11, 1.56, 11.96], [8.65, 8.36, 12.05], [1.2, 3.4, 11.86], [2.49, 4.91, 12.69], [7.33, 0.06, 12.7], [9.48, 2.44, 13.05], [0.35, 7.39, 13.05], [5.26, 7.39, 13.03], [4.62, 2.43, 13.05], [7.37, 4.92, 13.41], [2.47, 9.83, 13.39], [6.09, 3.4, 14.1], [3.75, 8.32, 14.1], [1.17, 1.52, 14.1], [8.67, 6.44, 14.1], [6.44, 8.78, 14.21], [8.32, 1.07, 14.21], [3.4, 3.85, 14.21], [1.52, 5.99, 14.21], [1.07, 8.67, 14.56], [5.99, 6.09, 14.56], [3.85, 1.17, 14.56], [8.78, 3.75, 14.56], [2.46, 2.46, 15.5], [2.46, 7.38, 15.5], [7.38, 7.38, 15.5], [7.38, 2.46, 15.5], [0.0, 5.27, 15.5], [4.92, 9.49, 15.5], [4.92, 4.57, 15.5], [0.0, 0.35, 15.5], [3.85, 6.09, 16.44], [8.78, 8.67, 16.44], [1.07, 3.75, 16.44], [5.99, 1.17, 16.44], [8.32, 5.99, 16.79], [6.44, 3.85, 16.79], [1.52, 1.07, 16.79], [3.4, 8.78, 16.79], [8.67, 1.52, 16.89], [1.17, 6.44, 16.89], [3.75, 3.4, 16.89], [6.09, 8.32, 16.89], [7.38, 0.0, 17.61], [2.46, 4.92, 17.61], [4.57, 7.38, 17.96], [5.27, 2.46, 17.96], [0.35, 2.46, 17.96], [9.49, 7.38, 17.96], [2.46, 0.0, 18.31], [7.38, 4.92, 18.31], [1.17, 8.32, 19.02], [8.67, 3.4, 19.02], [6.09, 6.44, 19.02], [3.75, 1.52, 19.02], [1.52, 3.85, 19.13], [3.4, 5.99, 19.13], [8.32, 8.78, 19.13], [6.44, 1.07, 19.13], [5.99, 3.75, 19.48], [1.07, 1.17, 19.48], [8.78, 6.09, 19.48], [3.85, 8.67, 19.48], [7.38, 7.38, 20.42], [7.38, 2.46, 20.42], [2.46, 2.46, 20.42], [2.46, 7.38, 20.42], [4.92, 0.35, 20.42], [0.0, 4.57, 20.42], [0.0, 9.49, 20.42], [4.92, 5.27, 20.42], [8.78, 1.17, 21.36], [3.85, 3.75, 21.36], [5.99, 8.67, 21.36], [1.07, 6.09, 21.36], [3.4, 1.07, 21.71], [1.52, 8.78, 21.71], [6.44, 5.99, 21.71], [8.32, 3.85, 21.71], [3.75, 6.44, 21.81], [6.09, 1.52, 21.81], [8.67, 8.32, 21.81], [1.17, 3.4, 21.81], [2.48, 4.91, 22.51], [7.37, 0.02, 22.51], [9.5, 2.45, 22.85], [0.35, 7.38, 22.87], [5.23, 7.4, 22.88], [4.58, 2.46, 22.88], [7.36, 4.94, 23.23], [2.48, 9.81, 23.22], [6.09, 3.46, 23.87], [3.73, 8.27, 23.99], [1.19, 1.47, 23.83], [8.66, 6.45, 24.11], [6.42, 8.81, 24.04], [8.31, 1.07, 24.05], [3.42, 3.85, 24.06], [1.54, 5.98, 24.0], [1.03, 8.62, 24.36], [5.95, 6.16, 24.42], [3.9, 1.14, 24.35], [8.77, 3.76, 24.34], [2.52, 2.36, 25.29], [2.43, 7.4, 25.52], [7.31, 7.57, 25.29], [7.38, 2.54, 25.25], [0.16, 5.21, 25.17], [4.78, 9.44, 25.45], [4.84, 4.71, 25.35], [0.02, 0.26, 25.24], [3.57, 5.9, 26.37], [8.68, 8.77, 26.34], [1.12, 3.65, 26.09], [5.99, 1.25, 26.27], [6.44, 3.97, 26.45], [1.52, 0.96, 26.36], [3.37, 8.73, 26.62], [8.58, 1.71, 26.84], [0.85, 6.33, 26.71], [3.7, 3.22, 26.97], [6.14, 8.36, 26.76], [7.3, 0.11, 27.27], [2.11, 4.84, 27.45], [5.49, 2.8, 27.64], [0.57, 2.12, 27.57], [1.09, 3.56, 28.74], [6.1, 5.39, 50.44], [3.65, 7.85, 50.03], [6.11, 5.39, 47.93], [6.11, 7.85, 47.88], [3.65, 5.39, 47.88], [3.65, 7.85, 45.65], [6.11, 5.39, 45.33], [3.65, 7.85, 42.57], [6.11, 5.39, 42.25], [3.65, 7.85, 40.01], [3.65, 5.39, 40.01], [6.11, 7.85, 40.01], [1.19, 0.47, 37.76], [3.65, 7.85, 37.45], [6.11, 5.39, 34.68], [3.65, 7.85, 34.37], [1.12, 0.46, 32.16], [1.21, 7.91, 32.28], [3.6, 0.59, 32.09], [4.48, 7.73, 28.7], [0.97, 0.5, 29.58], [1.18, 5.39, 50.44], [8.57, 7.85, 50.03], [1.19, 5.39, 47.93], [1.19, 7.85, 47.88], [8.57, 5.39, 47.88], [8.57, 7.85, 45.65], [1.19, 5.39, 45.33], [8.57, 7.85, 42.57], [1.19, 5.39, 42.25], [8.57, 7.85, 40.01], [8.57, 5.39, 40.01], [1.19, 7.85, 40.01], [6.11, 0.47, 37.76], [8.57, 7.85, 37.45], [1.19, 5.39, 34.68], [8.57, 7.85, 34.37], [6.06, 0.45, 32.21], [5.88, 7.85, 31.83], [8.5, 0.36, 32.12], [9.65, 7.56, 28.87], [6.11, 0.86, 29.41], [6.1, 0.47, 50.44], [3.65, 2.93, 50.03], [6.11, 0.47, 47.93], [6.11, 2.93, 47.88], [3.65, 0.47, 47.88], [3.65, 2.93, 45.65], [6.11, 0.47, 45.33], [3.65, 2.93, 42.57], [6.11, 0.47, 42.25], [3.65, 2.93, 40.01], [3.65, 0.47, 40.01], [6.11, 2.93, 40.01], [1.19, 5.39, 37.76], [3.65, 2.93, 37.45], [6.11, 0.47, 34.68], [3.65, 2.93, 34.37], [1.25, 5.5, 32.18], [1.0, 3.0, 32.18], [3.68, 5.21, 32.4], [3.25, 2.96, 30.13], [2.14, 6.02, 29.76], [1.18, 0.47, 50.44], [8.57, 2.93, 50.03], [1.19, 0.47, 47.93], [1.19, 2.93, 47.88], [8.57, 0.47, 47.88], [8.57, 2.93, 45.65], [1.19, 0.47, 45.33], [8.57, 2.93, 42.57], [1.19, 0.47, 42.25], [8.57, 2.93, 40.01], [8.57, 0.47, 40.01], [1.19, 2.93, 40.01], [6.11, 5.39, 37.76], [8.57, 2.93, 37.45], [1.19, 0.47, 34.68], [8.57, 2.93, 34.37], [6.09, 5.39, 32.05], [6.22, 2.91, 32.29], [8.61, 5.64, 31.73], [8.53, 2.96, 30.13], [5.89, 4.81, 29.5]], "largest_force_eV_per_A": 0.012}, "notes_on_the_results": {"warnings": ["Sc₂O₃'s bare levels, and so the dipole, are those of its partly filled plane, and may be far from a real surface's. So may the line-up, where the crystals hardly bond.", "The joined cell has rearranged, moving an atom of Ba in Ba₂HfS₄ by 1.5 Å, and another search could end elsewhere.", "The crystals have begun to react or mix, and the values include that. These atoms have lost at least half of their shortest bonds to their own crystal, and are bonded to the other: 2 Ba of Ba₂HfS₄ (from S to O)."]}, "run_times": ["structure search with the learned potential PET-MAD and D3 (244 atoms): 537 s on 16 vCPUs (Intel Xeon).", "r²SCAN+rVV10 potentials and edges of a bulk crystal in our DFT code, 2 runs (7 to 40 atoms): 10 s each on 16 vCPUs (AMD EPYC, Intel Xeon).", "HSE06 band edges of a bulk crystal in our DFT code (40 atoms): 41 s on 60 vCPUs (AMD EPYC).", "HSE06 band edges of a bulk crystal in our DFT code (7 atoms): 9 s on 16 vCPUs (AMD EPYC).", "r²SCAN+rVV10 relaxation of a slab in our DFT code, 5 runs (84 to 244 atoms): 72 to 1,119 s each on 16 vCPUs (AMD EPYC, Intel Xeon).", "r²SCAN+rVV10 single point of a slab in our DFT code, 5 runs (84 to 244 atoms): 23 to 412 s each on 16 vCPUs (AMD EPYC, Intel Xeon)."]}